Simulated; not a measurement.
{"formula": "Mg(AsF6)2", "space_group": "P-1", "property": "effective masses", "method": {"name": "r²SCAN+rVV10 without spin–orbit coupling or phonons, as the bare bands' conductivity masses, averaged over each edge's carriers at 300 K", "program": "The DFT code and BoltzTraP2 26.3.1", "known_error": "We have no test on bands as narrow as its holes', whose masses depend strongly on the functional, and whose real carriers often hop as small polarons, while in our tests the electrons' masses of 12 semiconductors were 8% off HSE06's."}, "notes": ["A carrier's mass is the harmonic mean over directions.", "The distance to the next band is the least at one k-point, among the states within 0.1 eV of the edge.", "A density-of-states mass gives the effective density of states at 300 K, and can lie under the conductivity mass where a band isn't parabolic.", "Coordinates of k are in the reciprocal axes of the conventional cell.", "The remaining notes are on the crystal's structure and ground state.", "The gap of a halide in r²SCAN+rVV10 is typically 25 to 35% too narrow, by our tests."], "caution": "Some of these results are doubtful; see the notes after them.", "structure": {"cell": {"a": 4.818, "b": 5.165, "c": 8.346, "alpha": 74.37, "beta": 89.49, "gamma": 62.41}, "sites": [["Mg", "1a", 0, 0, 0], ["As", "2i", 0.2638, 0.5054, 0.7395], ["F", "2i", 0.0197, 0.2743, 0.427], ["F", "2i", 0.0168, 0.7229, 0.8689], ["F", "2i", 0.0825, 0.2668, 0.8056], ["F", "2i", 0.4407, 0.7292, 0.7091], ["F", "2i", 0.4651, 0.7361, 0.0679], ["F", "2i", 0.4865, 0.7393, 0.3595]], "relaxed_in": "r²SCAN+rVV10", "starting_structure": "a guess, made by putting other elements into another crystal's structure, and relaxing or resizing it with learned potentials"}, "values": {"electron_mass_mₑ": 0.94, "electron_masses_by_direction_mₑ": {"at 7° from the normal to the ac plane": 0.84, "at 8° from a": 0.97, "at 10° from c": 1.0}, "electron_mass_within_layers_mₑ": 0.91, "electron_density_of_states_mass_mₑ": 0.92, "effective_density_of_conduction_states_at_300_K_per_cm3": 2.2e+19, "conduction_bottom_at": "Γ", "distance_to_the_next_conduction_band_eV": 0.78, "hole_mass_mₑ": 27, "hole_masses_by_direction_mₑ": {"at 19° from b": 17, "at 18° from the normal to the bc plane": 32, "at 13° from the normal to the ab plane": 45}, "hole_mass_within_layers_mₑ": 23, "hole_density_of_states_mass_mₑ": 23, "effective_density_of_valence_states_at_300_K_per_cm3": 2.8e+21, "valence_top_at": "near k = (−0.03, 0.08, 0.46)", "distance_to_the_next_valence_band_eV": 0.0}, "ground_state": {"method": "r²SCAN+rVV10", "program": "dft", "energy_above_hull_meV_per_atom": 0, "magnetic_order": "none"}, "notes_on_the_results": {"notes": ["HSE06 puts the valence top at zone-boundary point k = (0, 0, 0.5), so the holes' masses may differ from these."]}, "run_times": {"this_property": ["r²SCAN+rVV10 single point with band energies, 5 runs (15 atoms, 60 k-points): from 6 s (bands at 186 k-points) to 17 s (bands at 305 k-points) on 16 vCPUs (AMD EPYC), summing to 55 s.", "r²SCAN+rVV10 single point with band energies (15 atoms, 60 k-points, bands at 1 k-point): 10 s on 4 vCPUs (AMD EPYC).", "BoltzTraP2, band interpolation and Boltzmann transport (15 atoms, 8 bands, 613 irreducible k-points): 15 s on 4 vCPUs (AMD EPYC).", "Together these used 16 vCPU-minutes."]}}